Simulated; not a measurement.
{"property": "nucleation of a metal on a surface: a small cluster, flat against heaped", "metal": "Sn", "atoms": 2, "substrate": "Si(100)-(2×1), with one H on each dimer atom", "series": ["Sn clusters on Si(100)-(2×1), with one H on each dimer atom, by the number of atoms", "Clusters of 2 atoms on Si(100)-(2×1), with one H on each dimer atom, by the metal", "Clusters of 2 Sn atoms, by the substrate"], "slab": "The slab was cut from the bulk crystal, with 7 atomic layers and an H-capped back. The lowest 2 layers and their H are held. Its cell has 80 atoms. This is the flat monohydride, whereas a wafer that was last cleaned in HF is rougher and richer in H.", "method": "Plane-wave PAW DFT, with a dipole correction, a 2×2 k-mesh shifted off Γ and 0.03 eV of Gaussian smearing, from which the energies are extrapolated to none. r²SCAN+rVV10 (cutoff 510 eV) chose the structures. PBEsol (510 eV) and rev-vdW-DF2 (510 eV) relaxed those again wherever they give a value, with no wider search. All are on r²SCAN+rVV10's lattice. HSE06+D3(BJ) (510 eV) gives single points on r²SCAN+rVV10's structures. In the DFT code each final energy had a search for lower electronic states with collinear spins, which doesn't try every magnetic order. There is no spin–orbit, zero-point or thermal term, and no vibrations were calculated. The free atom is in each method's lowest state, which needn't be the real atom's.", "search": "The learned potentials PET-MAD-S v1.6.0 and PET-OMat-S v1.0.0 (with D3) and a third one relaxed 350 random, grown and altered starts, and any that split or came within 4.3 Å of its periodic image was dropped. r²SCAN+rVV10 at 450 eV on a 1×1 k-mesh shifted off Γ began to relax 20 of their low structures, and went on with 5, of which 3 had the full settings. A potential also chose some of the relaxations' steps, but every structure here ends on DFT's own forces (at most 0.06 eV/Å, or 0.08 in the other relaxed methods).", "definitions": "A cluster is heaped if an atom sits on top of others, or stands over 1.2 Å above one and clearly further from the slab, so an upright one counts. Any other is called flat, and can be tilted, puckered or even three-dimensional. Either may be a saddle. One under which a bond of the slab has parted counts apart, as reacted. Reactions, alloying and defects weren't searched for. But for their difference, the energies are of the lower of flat and heaped, and a positive binding is a gain.", "known_errors": "This method missed our own marks against measurements. In r²SCAN+rVV10, dimers' binding on metals had a median error of 47% (0.09 eV; always guessing the measured median gives 34%), too strong in 6 of 14, with the right sign in 10 of 11 changes over 0.1 eV. Lone atoms' binding, nearly all on metals, had a median error of 26% (0.53 eV; always guessing the measured median gives 15%), too strong in 21 of 26, with the right sign in 48 of 62 changes over 0.1 eV. Whether the flat cluster of six is the lower gave the observed wetting in 50 of 59 pairs, and wrongly said 'wets' in 9 and 'does not wet' in 0, while guessing that metals alone are wetted gets 50. No nitride, silica or passivated face was among these. A search of twice the effort from another seed, on 25 random pairs of this sort, ended over 0.1 eV lower for 8 of 129 structures and as much higher for 1 (by at most 1.2 eV, or 11% of that one's binding against free atoms). It found 6 forms that the first hadn't, and missed 3. With a denser mesh (and a metal one layer thicker) or a wider sheet, the binding per atom of 12 clusters of four against free atoms moved by at most 0.09 eV (2%). Heaped less flat moved by at most 0.11 eV (10% of its mean size), but for one case whose new search missed the lowest heap, by 2.0 eV.", "doubts": ["Some of these results are doubtful; see the notes after them."], "note": "Its flat form's atoms differ in height by 1.5 Å, so that form isn't a level layer.", "energies_eV": {"heaped less flat, for the whole cluster (positive if flat is lower)": {"r²SCAN+rVV10": 0.71, "PBEsol": 0.87, "rev-vdW-DF2": 0.7, "HSE06+D3(BJ)": 0.64}, "binding per atom, against lone adatoms": {"r²SCAN+rVV10": 0.89, "PBEsol": 0.59, "rev-vdW-DF2": 0.82, "HSE06+D3(BJ)": 0.83}, "binding of the last atom, against a lone adatom": {"r²SCAN+rVV10": 1.77, "PBEsol": 1.18, "rev-vdW-DF2": 1.64, "HSE06+D3(BJ)": 1.66}, "binding per atom, against free atoms": {"r²SCAN+rVV10": 1.92, "PBEsol": 2.2, "rev-vdW-DF2": 1.96, "HSE06+D3(BJ)": 2.03}}, "agreement_on_the_sign": {"heaped less flat, for the whole cluster (positive if flat is lower)": "all 4 methods agree", "binding per atom, against lone adatoms": "all 4 methods agree"}, "reacted_over_the_lowest_intact_in_r²SCAN+rVV10_eV": -0.7, "structures_in_r²SCAN+rVV10": {"surface_cell_ang": [[10.87, 0.0], [0.0, 10.87]], "flat": {"shape": "a line", "raised_atoms": 0, "distances_between_neighbours_ang": [2.74], "each_atom's_nearest_in_the_slab_ang": ["H 1.92, Si 2.78", "Si 2.69, Si 2.76"], "heights_over_the_clean_slab's_highest_atom_but_H_ang": [2.76, 1.25], "largest_move_of_a_slab_atom_but_H_ang": 0.35, "bader_charge_e": 0.4, "atoms'_Hirshfeld_moments_muB": [0.0, 0.0], "moment_of_the_cell_muB": 0.0, "highest_filled_and_lowest_empty_level_on_the_mesh_from_the_vacuum_eV": [-4.54, -3.54], "binding_within_the_cluster_lifted_off_and_frozen_eV": 2.56, "binding_of_that_frozen_cluster_to_the_slab_eV": 1.29, "distance_to_its_periodic_image_ang": 8.9, "atoms_from_its_middle_ang": ["Sn -1.08 -0.37 0.75", "Sn 1.08 0.37 -0.75"], "nearest_slab_atoms_ang": ["H -2.40 0.31 -0.47", "Si -1.38 0.75 -1.78", "Si 0.76 1.73 -3.13", "H 2.04 3.34 -0.61", "H 2.30 -2.60 -0.58", "H -3.45 -2.28 -0.65"]}, "heaped": {"shape": "a line", "raised_atoms": 1, "distances_between_neighbours_ang": [2.77], "each_atom's_nearest_in_the_slab_ang": ["H 4.03", "H 2.93, H 2.93, H 2.93, H 2.94, Si 3.27, Si 3.27"], "heights_over_the_clean_slab's_highest_atom_but_H_ang": [4.2, 1.43], "largest_move_of_a_slab_atom_but_H_ang": 0.07, "bader_charge_e": 0.19, "atoms'_Hirshfeld_moments_muB": [1.1, 0.6], "moment_of_the_cell_muB": 2.0, "highest_filled_and_lowest_empty_level_on_the_mesh_from_the_vacuum_eV": [-4.6, -3.87], "binding_within_the_cluster_lifted_off_and_frozen_eV": 2.56, "binding_of_that_frozen_cluster_to_the_slab_eV": 0.58, "distance_to_its_periodic_image_ang": 10.9, "atoms_from_its_middle_ang": ["Sn 0.00 -0.01 1.38", "Sn 0.00 0.01 -1.38"], "nearest_slab_atoms_ang": ["H 2.93 -0.12 -1.40", "H 0.13 -2.91 -1.40", "H -0.13 2.94 -1.40", "H -2.93 0.14 -1.40", "Si 1.41 -1.39 -3.98", "Si -1.41 1.42 -3.98"]}, "reacted": {"shape": "a line", "distances_between_neighbours_ang": [2.78], "each_atom's_nearest_in_the_slab_ang": ["H 1.94, Si 2.71", "H 2.05"], "heights_over_the_clean_slab's_highest_atom_but_H_ang": [2.71, 1.6], "slab_bonds_parted": {"H–Si": 1}, "largest_move_of_a_slab_atom_but_H_ang": 0.09, "bader_charge_e": 0.73, "atoms'_Hirshfeld_moments_muB": [0.0, 0.0], "moment_of_the_cell_muB": 0.0, "highest_filled_and_lowest_empty_level_on_the_mesh_from_the_vacuum_eV": [-4.78, -3.49], "distance_to_its_periodic_image_ang": 8.4, "atoms_from_its_middle_ang": ["Sn -0.08 -1.27 0.56", "Sn 0.08 1.27 -0.56"], "nearest_slab_atoms_ang": ["H -1.42 0.03 0.07", "Si 0.43 -1.07 -2.10", "H 2.86 2.10 -0.76", "Si 1.35 0.79 -3.35", "H -2.98 2.39 -0.74"]}}, "states_in_HSE06+D3(BJ)": {"flat": {"moment_of_the_cell_muB": 0.0, "highest_filled_and_lowest_empty_level_on_the_mesh_from_the_vacuum_eV": [-4.63, -3.34]}, "heaped": {"moment_of_the_cell_muB": 2.0, "highest_filled_and_lowest_empty_level_on_the_mesh_from_the_vacuum_eV": [-4.74, -3.68]}, "clean slab": {"band_edges_from_the_vacuum_on_a_2x2_mesh_through_Gamma_eV": [-5.43, -3.59]}, "D3's_part_of_heaped_less_flat_which_can_jump_with_coordination_eV": 0.11}, "lone_adatom": {"binding_against_the_free_atom_eV": {"r²SCAN+rVV10": 1.04, "PBEsol": 1.61, "rev-vdW-DF2": 1.14, "HSE06+D3(BJ)": 1.2}, "in_r²SCAN+rVV10": {"each_atom's_nearest_in_the_slab_ang": ["H 2.74, H 2.74, Si 2.77, Si 2.77, Si 2.94, Si 2.94, Si 2.94"], "heights_over_the_clean_slab's_highest_atom_but_H_ang": [0.35], "largest_move_of_a_slab_atom_but_H_ang": 0.16, "bader_charge_e": 0.29, "atoms'_Hirshfeld_moments_muB": [0.0], "moment_of_the_cell_muB": 0.0, "highest_filled_and_lowest_empty_level_on_the_mesh_from_the_vacuum_eV": [-4.13, -3.53]}}, "free_atom's_unpaired_electrons": {"r²SCAN+rVV10": 2.0, "PBEsol": 2.0, "rev-vdW-DF2": 2.0, "HSE06+D3(BJ)": 2.0}, "clean_slab_in_r²SCAN+rVV10": {"band_edges_from_the_vacuum_on_a_2x2_mesh_through_Gamma_eV": [-5.19, -3.77]}, "notes_on_the_results": {"doubts": ["The lone adatom is only metastable. A separate search found one that stretches or opens a bond of the surface, and is more strongly bound by 0.67 eV in PBEsol (29% of its binding), 1.05 eV in rev-vdW-DF2 (48% of its binding) and 1.13 eV in r²SCAN+rVV10 (52% of its binding).", "With 2 Sn a reacted structure lies lower in r²SCAN+rVV10, so the intact ones that the energies use are only metastable.", "The program questioned the state or energy of the free atom in PBEsol (fractionally_occupied_shell) and the free atom in rev-vdW-DF2 (fractionally_occupied_shell)."]}, "run_times": ["relaxations with a learned potential, and not DFT, 6 runs (81 to 82 atoms): 1 to 8 s each on one shared H100.", "search for a cluster's structures on the learned potential PET-MAD-S v1.6.0, 2 runs (81 to 82 atoms): 179 to 603 s each on 8 vCPUs (AMD EPYC, Intel Xeon).", "search for a cluster's structures on the learned potential PET-OMat-S v1.0.0, 2 runs (81 to 82 atoms): 154 to 174 s each on 8 vCPUs (AMD EPYC, Intel Xeon).", "r²SCAN+rVV10 points of a first look at a cluster, in the DFT code, 16 runs (81 to 82 atoms): 52 to 204 s each on 8 vCPUs (AMD EPYC, AMD EPYC 9755, Intel Xeon).", "r²SCAN+rVV10 points of a first look at a cluster (first steps chosen on PET-MAD-S v1.6.0, corrected to them), in the DFT code, 5 runs (81 to 82 atoms): 83 to 307 s each on 8 vCPUs (AMD EPYC, AMD EPYC 9755, Intel Xeon).", "r²SCAN+rVV10 points of a first look at a cluster (first steps chosen on PET-OMat-S v1.0.0, corrected to them), in the DFT code, 7 runs (81 to 82 atoms): 78 to 368 s each on 8 vCPUs (AMD EPYC, AMD EPYC 9755, Intel Xeon).", "r²SCAN+rVV10 points that relax a cluster (first steps chosen on PET-MAD-S v1.6.0, corrected to them), in the DFT code, 3 runs (82 atoms): 29 to 379 s each on 8 vCPUs (AMD EPYC, Intel Xeon).", "r²SCAN+rVV10 points that relax a cluster (first steps chosen on PET-OMat-S v1.0.0, corrected to them), in the DFT code, 3 runs (81 to 82 atoms): 43 to 172 s each on 8 vCPUs (AMD EPYC, Intel Xeon).", "r²SCAN+rVV10 points that relax a cluster, with the search for lower states (first steps chosen on PET-MAD-S v1.6.0, corrected to them), in the DFT code, 2 runs (82 atoms): 264 to 286 s each on 16 vCPUs (Intel Xeon).", "r²SCAN+rVV10 points that relax a cluster, with the search for lower states (first steps chosen on PET-OMat-S v1.0.0, corrected to them), in the DFT code, 2 runs (81 to 82 atoms): 186 to 218 s each on 16 vCPUs (AMD EPYC).", "PBEsol points that relax a cluster, with the search for lower states (first steps chosen on PET-MAD-S v1.6.0, corrected to them), in the DFT code (82 atoms): 148 s on 16 vCPUs (Intel Xeon).", "rev-vdW-DF2 points that relax a cluster, with the search for lower states (first steps chosen on PET-MAD-S v1.6.0, corrected to them), in the DFT code (82 atoms): 88 s on 16 vCPUs (AMD EPYC).", "HSE06+D3(BJ) single point of a cluster on its slab, with the search for lower states, in the DFT code, 3 runs (81 to 82 atoms): 29 to 42 s each on one H100.", "r²SCAN+rVV10 single points of a cluster lifted off its slab, with the search for lower states, in the DFT code, 2 runs (2 atoms): 121 to 142 s each on 8 vCPUs (Intel Xeon).", "PBEsol points that relax a cluster, with the search for lower states (first steps chosen on PET-OMat-S v1.0.0, corrected to them), in the DFT code (82 atoms): 151 s on 16 vCPUs (Intel Xeon).", "rev-vdW-DF2 points that relax a cluster, with the search for lower states (first steps chosen on PET-OMat-S v1.0.0, corrected to them), in the DFT code (82 atoms): 261 s on 16 vCPUs (AMD EPYC).", "r²SCAN+rVV10 relaxation of a clean slab (80 atoms): 55 s on 16 vCPUs (AMD EPYC).", "test of whether clusters break a slab's bonds, on the learned potential PET-MAD-S v1.6.0 (84 atoms): 96 s on 4 vCPUs (Intel Xeon).", "test of whether clusters break a slab's bonds, on the learned potential PET-OMat-S v1.0.0 (84 atoms): 69 s on 4 vCPUs (Intel Xeon).", "drawing of a cluster's random starts, 14 runs (81 to 86 atoms): 2 to 6 s each on 4 vCPUs (Intel Xeon).", "r²SCAN+rVV10 points that relax a cluster, in the DFT code (81 atoms): 33 s on 8 vCPUs (Intel Xeon).", "r²SCAN+rVV10 points that relax a cluster, with the search for lower states, in the DFT code (81 atoms): 169 s on 16 vCPUs (Intel Xeon).", "PBEsol relaxation of a clean slab, 2 runs (80 atoms): 13 to 35 s each on 16 vCPUs (AMD EPYC).", "PBEsol points that relax a cluster, with the search for lower states, in the DFT code (81 atoms): 106 s on 16 vCPUs (AMD EPYC).", "rev-vdW-DF2 relaxation of a clean slab, 2 runs (80 atoms): 22 to 52 s each on 16 vCPUs (AMD EPYC).", "rev-vdW-DF2 points that relax a cluster, with the search for lower states, in the DFT code (81 atoms): 83 s on 16 vCPUs (AMD EPYC).", "r²SCAN+rVV10 single point of a clean slab, with the search for lower states, in the DFT code (80 atoms): 62 s on 16 vCPUs (AMD EPYC).", "r²SCAN+rVV10 states of a free atom in the DFT code (1 atoms): 259 s on 8 vCPUs (AMD EPYC).", "r²SCAN+rVV10 single point of a clean slab, for its band edges, in the DFT code (80 atoms): 10 s on one H200.", "PBEsol single point of a clean slab, with the search for lower states, in the DFT code (80 atoms): 42 s on 16 vCPUs (AMD EPYC).", "PBEsol states of a free atom in the DFT code (1 atoms): 78 s on 8 vCPUs (AMD EPYC).", "rev-vdW-DF2 single point of a clean slab, with the search for lower states, in the DFT code (80 atoms): 49 s on 16 vCPUs (AMD EPYC).", "rev-vdW-DF2 states of a free atom in the DFT code (1 atoms): 86 s on 8 vCPUs (AMD EPYC).", "HSE06+D3(BJ) single point of a clean slab, with the search for lower states, in the DFT code (80 atoms): 26 s on one H200.", "HSE06+D3(BJ) states of a free atom in the DFT code (1 atoms): 126 s on 8 vCPUs (AMD EPYC).", "HSE06+D3(BJ) single point of a clean slab, for its band edges, in the DFT code (80 atoms): 11 s on one H100."]}